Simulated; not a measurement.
{"formula": "La2Ni9Ga", "space_group": "Cmmm", "property": "magnetic ground state among collinear orders", "method": {"name": "r²SCAN", "program": "dft", "known_error": "On metals of V to Ni other than oxides and halides in our tests, it told rightly whether a magnet has a net moment or is an antiferromagnet in 82 of 96, made strong magnets' net moments 14% too large on average, and gave moments to 13 of 22 that have no magnetic order. Its competing phases and elements may have used any of our builds. Put on one zero, their energies agreed within 0.13 meV per atom in nine of ten, but about one magnetic run in fifty ended in another state."}, "notes": ["The moments are spins alone, and a site's is that within a sphere whose radius is about 0.4 of its atom's shortest bond.", "A label such as Ni1 counts that element's sites, in the structure's order.", "Moments that are too large can reverse the polarisation's sign, as they do in iron.", "In our tests r²SCAN made most magnetic metals' net moments too large, a few by over half. A weak moment can be several times too large, and even a large one may not be real."], "caution": "Some of these results are doubtful; see the notes after them.", "structure": {"cell": {"a": 5.017, "b": 8.56, "c": 7.974}, "sites": [["La", "4k", 0, 0, 0.2374], ["Ni", "2b", 0.5, 0, 0], ["Ni", "4e", 0.25, 0.25, 0], ["Ni", "4f", 0.25, 0.25, 0.5], ["Ni", "8n", 0, 0.3306, 0.2485], ["Ga", "2c", 0.5, 0, 0.5]], "relaxed_in": "r²SCAN", "starting_structure": "a guess, made by putting other elements into another crystal's structure, and relaxing or resizing it with learned potentials"}, "values": {"magnetic_order": "ferromagnetic", "kind_of_order_is_decided_in_this_method": true, "net_moment_μB_per_formula_unit": 1.75, "magnetisation_T": 0.12, "site_moments_μB": {"La": -0.04, "Ni1": 0.44, "Ni2": 0.37, "Ni3": 0.17, "Ni4": 0.18}, "spin_polarisation_at_fermi_level_percent": -43, "list_of_orders": [{"order": "parallel spins", "energy_meV_per_magnetic_atom": 0}, {"order": "spins opposed in all of the Ni4–Ni4 pairs at 4.01 Å (0.2 to 0.5 μB on only 7/9 of the Ni)", "energy_meV_per_magnetic_atom": 2.8}, {"order": "no moments", "energy_meV_per_magnetic_atom": 18.3}]}, "ground_state": {"method": "r²SCAN", "program": "dft", "energy_above_hull_meV_per_atom": 5}, "notes_on_the_results": {"notes": ["By their coarse meshes of k-points, the list's energies can be several meV off.", "The polarisation is averaged over about 0.1 eV, and is negative since it favours the minority spin.", "DFT often gives a metal weak moments that the real one lacks, so this one's may not be real.", "This is the lowest state found from 12 collinear starts. The list's distances and energies, per magnetic atom, are from rougher runs with fewer k-points, on the structure relaxed from parallel spins. With the two compared states relaxed and with the full k-points, the best other state lies 4.4 meV per magnetic atom higher. The atoms that count as magnetic here are 1/3 of the Ni."]}}